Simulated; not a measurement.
{"property": "cleavage with guests", "host": "Rh", "host_structure": "fcc", "plane": "(1 1 1)", "guest": "Cr on Rh sites", "coverage": "4.0 per nm², which is 1 in 4 of the plane's own cells", "series": ["The cleavage of fcc Rh on (1 1 1), with guests on Rh sites, 1 in 4 cells", "The cleavage of fcc Rh on (1 1 1), with Cr on Rh sites"], "definition": "The guests lie in an ordered sheet at the cut. The work of separation is the energy to part the crystal at a cut, per unit area, and so is the sum of the two new faces' energies. The rigid one moves the two sides apart with no atom relaxed, and the traction is its slope with the opening. The relaxed work's change for each guest is the guest's energy on the new face less that in the crystal, which is the segregation energy in Rice and Wang's theory of embrittlement. A negative one weakens the crystal. The number of guests is fixed, as in a fast fracture, and every cell is neutral. The relaxed work takes them from their lowest form in the crystal to their lowest on a face, and the rigid one parts the crystal as it has relaxed around them. The rigid values are those of one cut. The cut one layer further along, or one that leaves the guests on the other half, can be weaker. Other defects of the same atoms in the crystal, such as an interstitial guest beside a vacancy, weren't searched, and may be lower. The z axis is the plane's normal, so a slab's upper face is (1 1 1).", "method": "r²SCAN in VASP 6.6.1 (a patched build), on 28 sites that are 15.4 Å thick, in a cell of 5.37 × 5.37 Å at 60°, with about 12.5 Å of vacuum once they're apart. The learned potential PET-MAD ranked the plane's cuts, of which r²SCAN's lowest was taken, and searched the clean faces for a reconstruction in this cell. It then relaxed the guest from the faces' outermost Rh sites, and from each sort of Rh site in the crystal, in 22 relaxations. r²SCAN relaxed the lowest forms, and every value and structure here is DFT's. In the crystal the plane's lattice and the cell's lean were held, and its height relaxed on the coarser mesh, so the traction at no opening isn't quite zero. The guest started from 10.5 and 3.5 μB, which VASP spreads over all its valence electrons, so that its d shell gets under half. In the guest's relaxations, the host's own atoms were given moments only on a face whose clean form has some. Proposed forms in which a layer peels off, or a whole dense plane of a clean face slides onto other sites, were left out, since in a metastable crystal they begin another phase. The slab's middle, with 4 of its atoms, was held as in the crystal. The rest was relaxed on 25 k-points, and the energy is on 75 k-points, with Methfessel–Paxton smearing of 0.16 eV and, where its faces differ, a dipole correction. A relaxation had that only if the slab has a gap and its two vacuum levels differ by over 1 eV. The closed cell has the same points in the plane, and its cut was opened by lengthening its third vector, with fewer points along that as it opens, which can move the curve's tail by up to 3% of the work. All values are from plane waves to 600 eV and the PAW datasets Rh_sv_GW and Cr_sv_GW. Stresses were corrected for the basis's Pulay stress. Moments, parallel on each face, were tried on any d elements among the atoms that lose bonds. A magnetic state is given if it's over 4 meV lower, so where moments are just setting in, a traction can be too high by a few per cent of the peak. PBEsol, RPBE and r²SCAN+rVV10 repeated the key energies, and the traction at r²SCAN's peak, as single points on its structures, strained to their own lattices, but for r²SCAN+rVV10, which is on r²SCAN's. The other functionals had the starting moments of r²SCAN's magnetic states, and tried no others. Bader's charges are from critic2. Neighbours are listed out to 3.28 Å, or to 1.22 times the nearest one's distance if that is more, and gaps are those on the k-mesh. There is no spin–orbit coupling, zero-point motion or temperature.", "known_errors": "On the cases calculated so far, the main method missed its check against published measurements, most of them taken from abstracts or at second hand: against solutes' measured enthalpies of segregation to elements' surfaces, the sign was right in 63 of 69. The size was off by 85% (0.33 eV) at the median of 30, and typically 1.7 times the measured one, and the order was right in 87% of the pairs whose measurements differ by over 30%. In a few tests, a finer k-mesh, a thicker slab or single points in a second code, our DFT code, moved a guest's change in the relaxed work by about 0.01 eV, or under 1% of its cell's work. A harder search of 9 random cases moved none by over 0.01 eV. Those forms are included, but a face, or a guest on a site, may have a lower one too. The changes in the rigid work and the traction depend far more on the guest's form, and on how it lies to the cut: with N in AlN, two equally low forms give the first as 0.0 and −1.0 eV. ", "doubts": ["Some of these results are doubtful; see the notes after them."], "change_in_the_relaxed_work_eV_per_guest": {"r2SCAN": 0.08, "PBEsol": 0.32, "RPBE": 0.25, "r2SCAN+rVV10": 0.04}, "agreement_on_that_change": "The methods agree on the sign. They span 0.28 eV, or 162% of their mean size.", "change_in_the_relaxed_work_percent": {"r2SCAN": 1.1, "PBEsol": 4.2, "RPBE": 4.2, "r2SCAN+rVV10": 0.4}, "change_in_the_rigid_work_eV_per_guest": {"r2SCAN": 0.08, "PBEsol": 0.34, "RPBE": 0.26, "r2SCAN+rVV10": 0.05}, "change_in_the_peak_traction_percent": {"r2SCAN": -1.2, "PBEsol": 1.2, "RPBE": 0.7, "r2SCAN+rVV10": -1.5}, "agreement_on_the_traction's_change": "Every method is within 1.5 percentage points of zero.", "relaxed_work_of_separation_J_per_m2": {"with_guests": {"r2SCAN": 4.59, "PBEsol": 5.11, "RPBE": 3.81, "r2SCAN+rVV10": 5.34}, "clean": {"r2SCAN": 4.54, "PBEsol": 4.91, "RPBE": 3.65, "r2SCAN+rVV10": 5.32}}, "peak_traction_GPa": {"with_guests": {"r2SCAN": 34.1, "PBEsol": 38.3, "RPBE": 30.0, "r2SCAN+rVV10": 36.5}, "clean": {"r2SCAN": 34.5, "PBEsol": 37.8, "RPBE": 29.8, "r2SCAN+rVV10": 37.1}}, "cut": {"bonds_broken_in_the_cell": "12 Rh–Rh of 2.69 Å", "outermost_atoms": "4 Rh on both faces", "gap_between_its_atomic_planes_ang": 2.19}, "perfect_crystal_r2SCAN": {"space_group": "Fm-3m (225)", "conventional_cell_to_which_the_indices_refer": {"a_ang": 3.8}, "atoms": [{"element": "Rh", "neighbours_ang": "12 Rh at 2.687", "bader_charge_e": 0.0}]}, "guest_in_the_crystal_r2SCAN": {"distance_from_the_cut's_middle_ang": 1.09, "neighbours_ang": "6 Rh at 2.675, 6 Rh at 2.687", "bader_charge_e": 1.01, "moment_muB": 2.6, "expansion_along_the_normal_on_the_coarser_mesh_ang": 0.02, "that_on_the_finer_mesh_estimated_from_its_remaining_stress_ang": -0.01, "starts_on_the_coarser_mesh": [{"start": "one of the search's, from 10.5 μB on the guest", "ended": "as the one given"}, {"start": "one of the search's, from 3.5 μB on the guest", "energy_eV": 0.0}], "structure": {"cell_ang": [[5.374, 0.0, 0.0], [2.687, 4.654, 0.0], [-2.687, -1.551, 15.381]], "atoms_ang": ["Rh 1.344 0.776 1.086", "Rh 2.687 1.551 3.290", "Rh 4.031 2.327 5.495", "Rh 5.373 3.102 7.690", "Rh 6.718 3.879 9.868", "Rh 8.064 4.656 12.101", "Rh 2.690 3.101 1.082", "Rh 4.031 3.878 3.290", "Rh 5.373 4.655 5.494", "Rh 6.718 5.431 7.690", "Rh 8.062 6.206 9.894", "Rh 9.405 6.978 12.101", "Rh 10.749 7.757 14.282", "Rh 4.031 0.779 1.082", "Rh 5.374 1.551 3.290", "Rh 6.718 2.326 5.494", "Rh 8.063 3.102 7.690", "Rh 9.405 3.879 9.894", "Rh 10.746 4.656 12.101", "Rh 12.092 5.430 14.282", "Rh 5.371 3.101 1.082", "Rh 6.718 3.879 3.316", "Rh 8.063 4.655 5.494", "Rh 9.405 5.430 7.688", "Rh 10.748 6.206 9.894", "Rh 12.092 6.981 12.098", "Rh 13.436 7.757 14.282", "Cr 9.405 5.430 14.282"]}}, "guest_on_a_face_r2SCAN": {"face": "upper", "height_over_the_host's_outermost_atom_ang": 0.04, "neighbours_ang": "9 Rh at 2.687", "bader_charge_e": 0.9, "moment_muB": 3.07, "work_function_eV": {"upper_face": 4.92, "lower_face": 5.13}, "moment_muB_per_cell": 1.38, "starts_on_the_coarser_mesh": [{"start": "one of the search's, from 10.5 μB on the guest", "ended": "as the one given"}, {"start": "one of the search's, from 3.5 μB on the guest", "energy_eV": 0.0}], "structure": {"cell_ang": [[5.374, 0.0, 0.0], [2.687, 4.654, 0.0], [0.0, 0.0, 25.7]], "atoms_ang": ["Rh 1.344 0.776 6.291", "Rh 2.688 1.552 8.442", "Rh 4.031 2.327 10.624", "Rh 5.374 3.103 12.832", "Rh 6.718 3.878 15.014", "Rh 8.066 4.656 17.229", "Rh 2.687 3.103 6.296", "Rh 4.031 3.878 8.442", "Rh 5.373 4.655 10.619", "Rh 6.718 5.430 12.832", "Rh 8.061 6.206 15.042", "Rh 9.405 6.977 17.229", "Rh 10.756 7.753 19.380", "Rh 4.031 0.775 6.296", "Rh 5.374 1.552 8.442", "Rh 6.718 2.326 10.619", "Rh 8.062 3.103 12.832", "Rh 9.405 3.878 15.042", "Rh 10.745 4.656 17.229", "Rh 12.092 5.438 19.380", "Rh 5.375 3.103 6.296", "Rh 6.718 3.878 8.446", "Rh 8.063 4.655 10.619", "Rh 9.405 5.430 12.832", "Rh 10.749 6.206 15.042", "Rh 12.092 6.981 17.237", "Rh 13.428 7.753 19.380", "Cr 9.405 5.430 19.424"]}}, "clean_slab_r2SCAN": {"work_function_eV": 5.12, "largest_move_from_the_crystal's_sites_ang": 0.05}, "rigid_opening_with_guests_r2SCAN": {"columns": ["opening_ang", "energy_J_per_m2", "traction_GPa", "largest_moment_muB"], "rows": ["0 | 0.0 | 0.88 | 2.6", "0.25 | 0.434 | 28.7 | 2.78", "0.45 | 1.079 | 34.1 | 2.87", "0.65 | 1.751 | 32.5 | 2.93", "0.9 | 2.498 | 27.0 | 2.98", "1.4 | 3.547 | 15.4 | 3.04", "2.2 | 4.302 | 5.14 | 3.06", "apart | 4.647 | – | 3.07"]}, "rigid_opening_clean_r2SCAN": {"columns": ["opening_ang", "energy_J_per_m2", "traction_GPa"], "rows": ["0 | 0.0 | 0.17", "0.25 | 0.437 | 29.2", "0.45 | 1.093 | 34.5", "0.65 | 1.77 | 32.6", "0.9 | 2.513 | 26.8", "1.4 | 3.545 | 15.1", "2.2 | 4.276 | 4.88", "apart | 4.594 | –"]}, "notes_on_the_results": {"doubts": ["r²SCAN gave the host's atoms at the faces moments of up to 0.64 μB, though the crystal isn't a magnet. It tends to overstate metals' magnetism."]}, "run_times": ["r²SCAN relaxation of the crystal, in VASP (1 atoms): 168 s on 16 vCPUs (AMD EPYC).", "a search of cuts and their faces on the learned potential PET-MAD (7 atoms): 60 s on 16 vCPUs (Intel Xeon).", "r²SCAN relaxation of a slab, in VASP (7 atoms): 399 s on 16 vCPUs (AMD EPYC).", "r²SCAN trial of moments, in VASP (7 atoms): 632 s on 16 vCPUs (AMD EPYC).", "r²SCAN relaxation of a slab, from a shake, in VASP (7 atoms): 745 s on 16 vCPUs (AMD EPYC).", "a search of faces in a wider cell on the learned potential PET-MAD (28 atoms): 215 s on 16 vCPUs (AMD EPYC).", "r²SCAN relaxation of a slab, in VASP, 3 runs (28 atoms): 482 to 19,753 s each on 32 vCPUs (AMD EPYC, Intel Xeon).", "r²SCAN trial of moments, in VASP (28 atoms): 1,344 s on 32 vCPUs (AMD EPYC).", "r²SCAN relaxation of a slab, from a shake, in VASP (28 atoms): 6,677 s on 32 vCPUs (AMD EPYC).", "a search of a guest's sites on the learned potential PET-MAD (28 atoms): 105 s on 16 vCPUs (AMD EPYC).", "r²SCAN single point of the closed cell, in VASP, 3 runs (28 atoms): 384 to 2,226 s each on 32 vCPUs (AMD EPYC, Intel Xeon).", "r²SCAN single point of a slab, in VASP, 4 runs (28 atoms): 1,616 to 7,769 s each on 32 vCPUs (AMD EPYC, Intel Xeon).", "r²SCAN single point of a partly opened cut, in VASP, 12 runs (28 atoms): 842 to 20,776 s each on 32 vCPUs (AMD EPYC, Intel Xeon).", "PBEsol relaxation of the crystal, in VASP (1 atoms): 27 s on 16 vCPUs (AMD EPYC).", "PBEsol single point of the closed cell, in VASP, 3 runs (28 atoms): 501 to 1,783 s each on 32 vCPUs (AMD EPYC).", "PBEsol single point of a slab, in VASP, 5 runs (28 atoms): 475 to 2,767 s each on 32 vCPUs (AMD EPYC, Intel Xeon).", "PBEsol single point of a partly opened cut, in VASP, 2 runs (28 atoms): 564 to 2,082 s each on 32 vCPUs (AMD EPYC).", "RPBE relaxation of the crystal, in VASP (1 atoms): 35 s on 16 vCPUs (AMD EPYC).", "RPBE single point of the closed cell, in VASP, 2 runs (28 atoms): 401 to 1,112 s each on 32 vCPUs (AMD EPYC, Intel Xeon).", "RPBE single point of a slab, in VASP, 4 runs (28 atoms): 646 to 2,945 s each on 32 vCPUs (AMD EPYC, Intel Xeon).", "RPBE single point of a partly opened cut, in VASP, 2 runs (28 atoms): 758 to 2,622 s each on 32 vCPUs (AMD EPYC).", "r²SCAN+rVV10 single point of the closed cell, in VASP, 2 runs (28 atoms): 573 to 1,993 s each on 32 vCPUs (AMD EPYC).", "r²SCAN+rVV10 single point of a slab, in VASP, 4 runs (28 atoms): 882 to 5,299 s each on 32 vCPUs (AMD EPYC, Intel Xeon).", "r²SCAN+rVV10 single point of a partly opened cut, in VASP, 2 runs (28 atoms): 1,178 to 2,088 s each on 32 vCPUs (AMD EPYC).", "r²SCAN relaxation of the crystal with its guest, in VASP, 2 runs (28 atoms): 1,601 to 2,916 s each on 32 vCPUs (AMD EPYC)."]}